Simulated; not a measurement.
{"material": "amorphous Ge₃₂Si₁₆Sb₇Te₂₃.₄Se₂₁.₆", "family": "chalcogenide glasses", "design": {"Ge": 32, "As": 0, "Sb": 7, "Si": 16, "Ga": 0, "chalcogens": {"Te": 52, "Se": 48}}, "nominal_atomic_percent": {"Ge": 32, "Si": 16, "Sb": 7, "Te": 23.4, "Se": 21.6}, "method": "One small cell of this glass, which a learned potential quenched from the melt. r²SCAN-D3 in the DFT code relaxed the atoms without spin, in a cell whose volume the potential had set, and HSE06 was run on the result. A gap lies between a cell's highest filled and lowest empty levels at Γ. The gap without tail states leaves about four orbitals per hundred atoms out of each band. The formation energy is from the elements' crystals, with no correction. The quench is many orders of magnitude faster than any real melt's, and the glass has no hydrogen or pores, so a deposited film may be denser or lighter. This composition may crystallise or unmix when it is really melted. In tests r²SCAN-D3 lowered the potential's resting cells by 20 to 75 meV/atom, so the potential's structures are approximate.", "check_against_measurements": "None of these values has been checked against measurements.", "atoms_in_the_cell": {"Ge": 26, "Sb": 6, "Se": 17, "Si": 13, "Te": 19}, "shows_crystalline_order": false, "formation_energy_ev_per_atom": -0.038, "r2scan_gap_ev": 0.616, "r2scan_gap_without_tail_states_ev": 1.429, "hse06_gap_ev": 0.882, "hse06_gap_without_tail_states_ev": 1.78, "relaxation": {"converged": true, "steps": 21, "energy_change_ev": -1.723, "largest_force_left_ev_per_angstrom": 0.061}, "structure_from_the_learned_potential": {"cubic_cell_side_angstrom": 13.468, "positions_angstrom": {"Ge": [[7.535, 1.846, 8.787], [7.899, 4.069, 4.787], [0.416, 13.189, 12.998], [11.529, 3.895, 3.152], [3.877, 10.571, 13.113], [8.69, 7.451, 2.77], [12.776, 10.545, 12.415], [5.678, 2.618, 1.327], [8.011, 5.615, 1.268], [13.21, 1.835, 11.625], [7.342, 11.918, 11.125], [8.302, 8.366, 11.914], [8.898, 1.898, 5.354], [2.089, 4.694, 2.991], [5.717, 9.01, 1.268], [8.851, 1.701, 1.317], [0.245, 3.383, 1.896], [3.481, 1.262, 9.698], [12.692, 10.091, 8.052], [8.148, 0.847, 10.937], [11.037, 0.397, 8.898], [11.341, 9.073, 0.497], [10.628, 1.45, 11.133], [2.346, 8.971, 3.138], [9.686, 1.99, 7.651], [3.851, 6.839, 9.276]], "Sb": [[1.695, 11.114, 7.635], [9.79, 6.022, 4.764], [7.771, 7.331, 6.476], [10.229, 11.397, 8.265], [10.358, 4.208, 10.85], [6.441, 8.258, 3.983]], "Se": [[12.432, 7.79, 2.26], [2.627, 6.475, 11.43], [10.384, 7.286, 12.703], [3.625, 6.295, 1.878], [8.571, 7.364, 9.582], [0.962, 6.185, 4.531], [7.334, 0.082, 5.293], [2.983, 13.013, 12.614], [10.423, 10.697, 3.731], [1.559, 9.497, 13.259], [3.581, 3.056, 0.221], [7.191, 2.139, 12.804], [0.836, 12.393, 9.815], [5.042, 0.464, 2.187], [4.035, 10.687, 2.208], [1.733, 6.42, 8.036], [0.623, 10.764, 3.68]], "Si": [[6.733, 4.078, 8.771], [6.56, 5.017, 6.58], [2.661, 6.668, 6.015], [13.359, 0.498, 8.458], [8.011, 5.318, 10.406], [6.46, 0.201, 7.416], [12.312, 9.391, 3.91], [1.823, 8.55, 11.173], [9.504, 9.558, 1.962], [3.195, 0.942, 0.96], [6.654, 4.329, 2.769], [4.432, 5.188, 5.547], [5.214, 6.016, 3.508]], "Te": [[0.985, 2.619, 9.28], [9.856, 10.865, 10.984], [10.13, 4.099, 0.803], [10.719, 0.187, 0.028], [6.602, 5.984, 12.484], [6.741, 11.394, 8.493], [10.911, 1.385, 3.818], [3.351, 3.093, 4.693], [3.978, 0.562, 7.14], [0.292, 13.228, 6.121], [3.539, 9.019, 5.659], [12.904, 8.601, 10.295], [0.103, 4.098, 12.873], [0.926, 0.759, 2.113], [10.649, 4.364, 8.013], [3.569, 9.746, 9.8], [7.631, 10.924, 0.999], [4.428, 3.88, 9.645], [12.257, 8.259, 6.187]]}}, "structure_relaxed_by_dft": {"cubic_cell_side_angstrom": 13.468, "positions_angstrom": {"Ge": [[7.362, 1.768, 8.76], [7.904, 4.041, 4.819], [0.419, 13.293, 12.265], [11.459, 3.965, 3.096], [3.833, 10.774, 13.357], [8.817, 7.351, 2.742], [12.794, 10.597, 12.468], [5.78, 2.503, 1.178], [8.148, 5.494, 1.271], [13.02, 2.549, 11.504], [7.099, 11.403, 10.92], [8.557, 8.297, 11.776], [8.921, 1.847, 5.329], [2.024, 4.601, 3.172], [5.652, 9.286, 1.548], [8.932, 1.51, 1.367], [0.218, 3.455, 1.879], [3.204, 1.502, 9.651], [13.028, 10.31, 8.053], [7.441, 0.505, 10.911], [10.947, 0.264, 8.969], [11.371, 9.053, 0.583], [9.843, 1.003, 11.06], [2.149, 9.11, 3.144], [9.593, 1.819, 7.68], [4.053, 6.751, 9.276]], "Sb": [[2.129, 11.059, 7.449], [9.746, 6.065, 4.964], [7.59, 7.433, 6.524], [10.444, 11.258, 8.166], [10.36, 3.686, 10.837], [6.487, 7.991, 3.839]], "Se": [[12.457, 7.861, 2.416], [3.08, 6.832, 11.567], [10.661, 7.253, 12.689], [3.429, 6.233, 2.013], [8.894, 7.133, 9.564], [0.803, 5.912, 4.779], [7.182, 0.189, 5.142], [3.023, 13.078, 12.545], [10.338, 10.714, 3.827], [1.644, 9.577, 13.304], [3.671, 3.131, 0.261], [7.272, 2.218, 12.701], [0.967, 12.572, 9.84], [5.083, 0.398, 2.055], [3.881, 10.88, 2.457], [1.802, 6.425, 8.262], [0.543, 10.976, 3.646]], "Si": [[6.686, 4.038, 8.803], [6.52, 5.007, 6.61], [2.542, 6.526, 6.142], [13.254, 0.562, 8.536], [8.135, 5.157, 10.403], [6.325, 0.231, 7.305], [12.316, 9.531, 4.026], [2.085, 8.786, 11.161], [9.526, 9.58, 2.013], [3.192, 1.009, 0.916], [6.688, 4.217, 2.708], [4.383, 5.127, 5.569], [5.143, 5.817, 3.454]], "Te": [[0.759, 2.885, 9.009], [9.885, 10.76, 10.912], [10.121, 3.89, 0.692], [10.78, 0.253, 13.39], [6.762, 5.851, 12.523], [7.004, 11.424, 8.184], [10.947, 1.377, 3.718], [3.425, 2.967, 4.653], [3.836, 0.543, 7.128], [13.433, 13.124, 6.249], [3.392, 8.916, 5.707], [13.119, 8.745, 10.408], [0.581, 4.468, 12.957], [0.915, 0.89, 2.018], [10.528, 4.218, 8.003], [3.716, 10.041, 9.729], [7.675, 11.063, 1.191], [4.454, 3.989, 9.931], [12.28, 8.369, 6.288]]}}, "run_times": ["a learned potential's quench at 0.5 K/ps in LAMMPS, 4 melts to a run, 4 runs (400 to 401 atoms): 4,543 to 8,467 s each on 4 vCPUs (AMD EPYC, Intel Xeon).", "a learned potential's quench of 6 small cells in LAMMPS (81 atoms): 221 s on 4 vCPUs (AMD EPYC).", "r²SCAN-D3 relaxation, 6 runs (79 to 82 atoms): 106 to 264 s each on 16 vCPUs (AMD EPYC).", "r²SCAN-D3 single point, 6 runs (79 to 82 atoms): 8 to 25 s each on 16 vCPUs (AMD EPYC, Intel Xeon).", "HSE06 single point, 6 runs (79 to 82 atoms): 44 to 59 s each on 16 vCPUs (AMD EPYC, Intel Xeon)."]}